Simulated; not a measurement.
{"formula": "RbAs2S4", "space_group": "P-1", "property": "Bader charges", "method": {"name": "r²SCAN+rVV10, with Bader's analysis of the density", "program": "our DFT code", "known_error": "In our tests on over 100 crystals, our DFT code's and VASP's mean charges of an element differed by 0.01 e in the median, and by about 0.3 e at most, in perchlorates, where our DFT code's match a calculation with all the electrons."}, "notes": ["Sites are numbered by element in the order of the structure's list, and are given only where an element's atoms differ by 0.05 e or more.", "A Bader charge is not an oxidation state: in a salt it's usually smaller, and in an alloy it also counts how the atoms share the space.", "Our own script averages the atoms' charges, and gives any maximum of the density on a bond between two like atoms of a non-metal or metalloid to those atoms.", "The remaining notes are on the crystal's structure and ground state.", "The gap in r²SCAN+rVV10 is typically 20 to 30% too narrow, by our tests."], "values": {"mean_charges_e": {"Rb": 0.83, "As": 0.89, "S": -0.65}, "charges_of_unlike_sites_e": {"S1": -0.71, "S2": -0.72, "S3": -0.44, "S4": -0.73}, "mean_basin_volumes_Å3": {"Rb": 26.3, "As": 19.9, "S": 27.0}}, "structure": {"cell": {"a": 6.223, "b": 6.363, "c": 9.134, "alpha": 88.96, "beta": 98.71, "gamma": 103.21}, "sites": [["Rb", "2i", 0.1536, 0.3123, 0.4235], ["As", "2i", 0.1747, 0.3504, 0.9432], ["As", "2i", 0.4113, 0.8929, 0.1872], ["S", "2i", 0.0705, 0.8105, 0.2644], ["S", "2i", 0.1551, 0.6925, 0.9055], ["S", "2i", 0.4248, 0.9148, 0.5855], ["S", "2i", 0.4723, 0.4124, 0.7684]], "relaxed_in": "r²SCAN+rVV10", "starting_structure": "a guess, made by putting other elements into another crystal's structure, and relaxing or resizing it with learned potentials"}, "ground_state": {"method": "r²SCAN+rVV10", "program": "our DFT code", "energy_above_hull_meV_per_atom": 4, "magnetic_order": "none"}, "run_times": {"this_property": ["Our DFT code, r²SCAN+rVV10 single point with Bader charges (14 atoms, 120 k-points): 8 s on 16 vCPUs (AMD EPYC)."]}}